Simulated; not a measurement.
{"property": "cleavage", "host": "GaAs", "host_structure": "wurtzite", "plane": "(0 0 0 1)", "series": ["The cleavage of wurtzite GaAs", "The cleavage of wurtzite crystals on (0 0 0 1)"], "definition": "The work of separation is the energy to part the crystal at a cut, per unit area, and so is the sum of the two new faces' energies. The rigid one moves the two sides apart with no atom relaxed, and the traction is its slope with the opening. The cut is the one with the lowest relaxed work that was found in the plane's own cell, and the lowest work also counts any wider cell that was searched. Griffith's toughness is the stress intensity at which a sharp mode-I crack on this plane releases the lowest work, by anisotropic elasticity in plane strain. It is given as a range over the directions of the crack's front. It leaves out lattice trapping and plastic flow, so a ductile metal's real toughness is far higher. The z axis is the plane's normal, so a slab's upper face is (0 0 0 1).", "method": "r²SCAN in VASP 6.6.1 (a patched build), on 12 atoms that are 19.8 Å thick, in a cell of 4.00 × 4.00 Å at 60°, with about 12.5 Å of vacuum once they're apart. The learned potential PET-MAD ranked 3 cuts of the plane's own cell, and searched the lowest for other forms, in 62 relaxations from shakes and bursts of heat. It searched 1 doubled cell and the 2×2 one likewise, for reconstructions and stepped cuts, in 3514 more. r²SCAN then relaxed the starts that are listed, and every value and structure here is DFT's. No atom was added or removed, and a reconstruction of a longer period would be missed. Proposed forms in which a layer peels off were left out, since in a metastable crystal they begin another phase. So were clean faces on which the search's heat or hard shakes had put an atom on another element's site, or sunk one metal below another, which takes diffusion. The slab's middle, with 4 of its atoms, was held as in the crystal. The rest was relaxed on 36 k-points, and the energy is on 100 k-points, with Gaussian smearing of 0.1 eV and, where its faces differ, a dipole correction. A relaxation had that only if the slab has a gap and its two vacuum levels differ by over 1 eV. The closed cell has the same points in the plane, and its cut was opened by lengthening its third vector, with fewer points along that as it opens. All values are from plane waves to 600 eV and the PAW datasets Ga_h and As_d. Stresses were corrected for the basis's Pulay stress. Moments, parallel on each face, were tried on the atoms that lose bonds, in the rigid cut and in any low slab with a gap under 0.6 eV. A magnetic state is given if it's over 4 meV lower, so where moments are just setting in, a traction can be too high by a few per cent of the peak. PBEsol and r²SCAN+rVV10 repeated the key energies, and the traction at r²SCAN's peak, as single points on its structures, strained to their own lattices, but for r²SCAN+rVV10, which is on r²SCAN's. The other functionals had the starting moments of r²SCAN's magnetic states, and tried no others. Bader's charges are from critic2. Neighbours are listed out to 2.99 Å, or to 1.22 times the nearest one's distance if that is more, and gaps are those on the k-mesh. There is no spin–orbit coupling, zero-point motion or temperature.", "known_errors": "On the cases calculated so far, the main method missed its check against published measurements, most of them taken from abstracts or at second hand: Griffith's toughness was off by 31% (0.18 MPa√m) at the median of 37 measured planes of brittle crystals, and too low in 25, and the order was right in 92% of the pairs whose measurements differ by over 30%. The plane of lowest toughness was one that is seen to cleave most readily in 36 of 47 crystals. In a sample of planes, a finer k-mesh or a thicker slab moved the work by under 1%, but by 3% where a face reconstructs deeply. Single points in a second code, our DFT code, on the same structures gave most works within 2%, and all within about 4%. With dispersion a slab still attracts its images: twice the vacuum raised such functionals' works by up to 0.013 J/m², which is 3% of a layered crystal's. A harder search of the wider cells was then added wherever a wider form competes, except in metallic elements, but such a plane may have a still lower one. The traction is that of the cut of the lowest rigid work, and on the learned potential another cut's peak is over 10% lower in 4% of planes.", "doubts": ["Some of these results are doubtful; see the notes after them."], "rigid_work_of_separation_J_per_m2": {"r2SCAN": 2.74, "PBEsol": 2.66, "r2SCAN+rVV10": 3.0}, "relaxed_work_of_separation_J_per_m2": {"r2SCAN": 2.63, "PBEsol": 2.56, "r2SCAN+rVV10": 2.89, "HSE06": null}, "relaxed_work_of_separation_in_a_wider_cell_J_per_m2": {"r2SCAN": 1.754, "PBEsol": 1.602, "r2SCAN+rVV10": null, "HSE06": null}, "agreement_on_the_lowest_work": "The methods span 0.152 J/m², or 9% of their mean size.", "peak_traction_GPa": {"r2SCAN": 17.4, "PBEsol": 16.4, "r2SCAN+rVV10": 18.1}, "agreement_on_the_traction": "The methods span 1.7 GPa, or 10% of their mean size.", "opening_at_the_peak_r2SCAN_ang": 0.6, "Griffith_toughness_r2SCAN_MPa_sqrt_m": [0.48, 0.48], "stiffness_along_the_normal_r2SCAN_GPa": 166, "cut": {"bonds_broken_in_the_cell": "1 Ga–As of 2.46 Å", "outermost_atoms": "1 Ga on the upper face and 1 As on the lower", "gap_between_its_atomic_planes_ang": 2.46, "bonds_broken_per_nm2": 7.2, "rigid_work_per_broken_bond_r2SCAN_eV": 2.36}, "perfect_crystal_r2SCAN": {"space_group": "P6_3mc (186)", "conventional_cell_to_which_the_indices_refer": {"a_ang": 3.996, "c_ang": 6.59, "gamma": 120.0}, "gap_eV": 0.92, "atoms": [{"element": "As", "neighbours_ang": "3 Ga at 2.452, 1 Ga at 2.464", "bader_charge_e": -0.76}, {"element": "Ga", "neighbours_ang": "3 As at 2.452, 1 As at 2.464", "bader_charge_e": 0.76}]}, "rigid_opening_r2SCAN": {"columns": ["opening_ang", "energy_J_per_m2", "traction_GPa", "gap_eV", "largest_moment_muB"], "rows": ["0 | 0.0 | 0.03 | 0.92 | –", "0.15 | 0.079 | 9.03 | 0.82 | –", "0.3 | 0.261 | 14.4 | 0.7 | –", "0.45 | 0.496 | 17.0 | 0.54 | –", "0.6 | 0.752 | 17.4 | 0.37 | –", "0.8 | 1.095 | 16.5 | 0.17 | –", "1.05 | 1.486 | 14.8 | 0.0 | –", "1.4 | 1.941 | 11.1 | 0.0 | –", "1.9 | 2.35 | 5.62 | 0.0 | 0.18", "2.6 | 2.606 | 1.81 | 0.0 | 0.2", "3.6 | 2.695 | 0.3 | 0.0 | 0.21", "apart | 2.736 | – | 0.0 | 0.26"]}, "starts_on_the_coarser_mesh_r2SCAN": [{"start": "the rigid cut", "work_J_per_m2": 2.84}, {"start": "the potential's lowest", "work_J_per_m2": 2.79}, {"start": "a trial of moments", "work_J_per_m2": 2.72}, {"start": "a trial of moments", "work_J_per_m2": 2.66}, {"start": "a shake of the best", "work_J_per_m2": 2.63, "ended": "as the one given"}, {"start": "the potential's lowest", "cells": 4, "cut": "another, which is stepped", "work_J_per_m2": 1.79}, {"start": "the potential's lowest", "cells": 2, "cut": "another, which is stepped", "work_J_per_m2": 2.2}, {"start": "the potential's lowest", "cells": 2, "work_J_per_m2": 2.29}, {"start": "a shake of the best", "cells": 4, "cut": "another, which is stepped", "work_J_per_m2": 1.79}, {"start": "the potential's lowest", "cells": 4, "cut": "another, which is stepped", "work_J_per_m2": 1.75, "ended": "as the one given"}, {"start": "a shake of the best", "cells": 4, "cut": "another, which is stepped", "work_J_per_m2": 1.75}], "relaxed_slab_r2SCAN": {"slab_gap_eV": 0.0, "work_function_eV": {"upper_face": 4.06, "lower_face": 5.48}, "moment_muB_per_cell": 1.34, "outermost_atoms_of_the_upper_face": [{"element": "Ga", "depth_ang": 0.0, "moved_outwards_ang": -0.05, "moved_sideways_ang": 2.34, "neighbours_ang": "3 As at 2.427", "bader_charge_e": 0.55, "moment_muB": 0.14}, {"element": "As", "depth_ang": 0.76, "moved_outwards_ang": 0.02, "moved_sideways_ang": 0.03, "neighbours_ang": "3 Ga at 2.427, 1 Ga at 2.492", "bader_charge_e": -0.72, "moment_muB": 0.06}], "outermost_atoms_of_the_lower_face": [{"element": "As", "depth_ang": 0.0, "moved_outwards_ang": 0.01, "moved_sideways_ang": 2.34, "neighbours_ang": "3 Ga at 2.434", "bader_charge_e": -0.57, "moment_muB": 0.28}, {"element": "Ga", "depth_ang": 0.78, "moved_outwards_ang": 0.06, "moved_sideways_ang": 0.05, "neighbours_ang": "3 As at 2.434, 1 As at 2.508", "bader_charge_e": 0.7, "moment_muB": 0.0}], "structure": {"cell_ang": [[3.996, 0.0, 0.0], [1.998, 3.46, 0.0], [0.0, 0.0, 29.8]], "atoms_ang": ["As 0.006 -0.049 6.243", "Ga -1.991 -1.203 7.020", "As -1.994 -1.167 9.527", "Ga -1.996 1.141 10.345", "As -2.000 1.154 12.840", "Ga -2.000 -1.153 13.671", "As -2.000 -1.153 16.136", "Ga -2.000 1.154 16.967", "As -2.041 1.153 19.454", "Ga -2.044 -1.155 20.258", "As -2.031 -1.162 22.750", "Ga -4.029 -0.009 23.505"]}}, "slab_in_the_wider_cell_r2SCAN": {"cell": "7.99 × 7.99 Å at 60°", "sort": "a stepped cut, which shares the atoms otherwise between the sides", "slab_gap_eV": 0.0, "work_function_eV": {"upper_face": 4.3, "lower_face": 4.66}, "outermost_atoms_of_the_upper_face": [{"element": "Ga", "depth_ang": 0.0, "neighbours_ang": "2 As at 2.393, 1 As at 2.488", "bader_charge_e": 0.63}, {"element": "As", "depth_ang": 0.06, "neighbours_ang": "2 Ga at 2.394, 1 Ga at 2.508", "bader_charge_e": -0.56}, {"element": "As", "depth_ang": 0.14, "neighbours_ang": "3 Ga at 2.488, 1 Ga at 2.501", "bader_charge_e": -0.8}], "outermost_atoms_of_the_lower_face": [{"element": "Ga", "depth_ang": 0.0, "neighbours_ang": "3 As at 2.512", "bader_charge_e": 0.63}, {"element": "As", "depth_ang": 0.98, "neighbours_ang": "3 Ga at 2.438", "bader_charge_e": -0.61}, {"element": "As", "depth_ang": 1.25, "neighbours_ang": "1 Ga at 2.476, 2 Ga at 2.500, 1 Ga at 2.511", "bader_charge_e": -0.74}, {"element": "As", "depth_ang": 1.25, "neighbours_ang": "1 Ga at 2.479, 2 Ga at 2.501, 1 Ga at 2.515", "bader_charge_e": -0.74}, {"element": "Ga", "depth_ang": 1.7, "neighbours_ang": "3 As at 2.477, 1 As at 2.643", "bader_charge_e": 0.77}], "structure": {"cell_ang": [[7.991, 0.0, 0.0], [3.996, 6.921, 0.0], [0.0, 0.0, 32.3]], "atoms_ang": ["As -1.986 -1.159 12.072", "As 0.017 2.298 11.829", "As 2.010 -1.163 12.073", "As 4.011 2.303 12.073", "Ga -3.974 -0.011 7.490", "Ga 0.015 4.568 12.827", "Ga 1.985 1.162 12.827", "Ga 4.005 4.610 12.866", "As -2.091 1.078 8.743", "As 0.020 4.733 8.743", "As 2.129 1.079 8.743", "As 4.015 4.604 8.469", "Ga -1.836 -1.246 9.630", "Ga 0.017 2.298 9.187", "Ga 1.877 -1.246 9.629", "Ga 4.017 2.460 9.629", "As -1.997 -1.153 18.600", "As 0.000 2.308 18.600", "As 1.998 -1.153 18.600", "As 3.996 2.308 18.600", "Ga -1.950 1.166 12.827", "Ga -0.002 4.613 19.426", "Ga 1.997 1.155 19.453", "Ga 3.998 4.614 19.422", "As -1.997 1.154 15.304", "As 0.000 4.615 15.304", "As 1.998 1.154 15.304", "As 3.996 4.615 15.304", "Ga -1.997 -1.153 16.136", "Ga 0.000 2.308 16.136", "Ga 1.998 -1.153 16.136", "Ga 3.996 2.308 16.136", "As -2.001 -1.150 25.184", "As -0.248 2.451 25.268", "As 1.994 -1.433 25.267", "As 4.237 2.451 25.267", "Ga -1.997 1.158 19.426", "Ga 1.995 3.287 25.327", "Ga 3.839 0.091 25.325", "Ga 4.146 7.012 25.327", "As -2.000 1.167 21.890", "As -0.012 4.611 21.890", "As 1.996 1.156 21.920", "As 4.002 4.611 21.887", "Ga -2.000 -1.151 22.683", "Ga -0.011 2.314 22.776", "Ga 1.995 -1.160 22.775", "Ga 4.001 2.314 22.775"]}}, "notes_on_the_results": {"doubts": ["HSE06 gave no result. The electrons didn't converge.", "The narrow slab relaxed without the dipole correction, though its faces' levels differ by 1.4 eV. With it its ions would move a little, and those levels with them.", "The cut's two faces differ, and charge or a field can pass between them through so thin a slab. The work may then depend on its thickness. The rigid cut has no gap, as is usual for a polar cut, whose work may be much lower with a stepped cut in a larger cell than was searched.", "r²SCAN+rVV10 gave no result in the wider cell. Its run crashed, or ran out of time or memory.", "HSE06 gave no result in the wider cell. Our computing time ended before its runs did."]}, "run_times": ["r²SCAN relaxation of the crystal, in VASP (4 atoms): 461 s on 16 vCPUs (AMD EPYC).", "a search of cuts and their faces on the learned potential PET-MAD (12 atoms): 139 s on 16 vCPUs (Intel Xeon).", "r²SCAN relaxation of a slab, in VASP, 9 runs (12 to 24 atoms): 541 to 13,688 s each on 16 vCPUs (AMD EPYC, Intel Xeon).", "r²SCAN trial of moments, in VASP, 5 runs (12 to 24 atoms): 2,432 to 4,259 s each on 16 vCPUs (AMD EPYC).", "r²SCAN relaxation of a slab, from a shake, in VASP (12 atoms): 3,762 s on 16 vCPUs (AMD EPYC).", "r²SCAN single point of the closed cell, in VASP, 2 runs (12 atoms): 39 to 192 s each on 16 vCPUs (AMD EPYC).", "r²SCAN single point of a slab, in VASP, 2 runs (12 atoms): 1,461 to 2,592 s each on 16 vCPUs (AMD EPYC).", "r²SCAN single point of a partly opened cut, in VASP, 10 runs (12 atoms): 425 to 2,445 s each on 16 vCPUs (AMD EPYC, Intel Xeon).", "PBEsol relaxation of the crystal, in VASP (4 atoms): 86 s on 16 vCPUs (Intel Xeon).", "PBEsol single point of the closed cell, in VASP (12 atoms): 76 s on 16 vCPUs (AMD EPYC).", "PBEsol single point of a slab, in VASP, 2 runs (12 atoms): 350 to 1,093 s each on 16 vCPUs (AMD EPYC).", "PBEsol single point of a partly opened cut, in VASP (12 atoms): 103 s on 16 vCPUs (AMD EPYC).", "r²SCAN+rVV10 single point of the closed cell, in VASP (12 atoms): 329 s on 16 vCPUs (AMD EPYC).", "r²SCAN+rVV10 single point of a slab, in VASP, 3 runs (12 atoms): 1,280 to 4,417 s each on 16 vCPUs (AMD EPYC).", "r²SCAN+rVV10 single point of a partly opened cut, in VASP (12 atoms): 447 s on 16 vCPUs (AMD EPYC).", "HSE06 single point of the closed cell, in VASP (12 atoms): 880 s on 32 vCPUs (AMD EPYC).", "HSE06 single point of a slab, in VASP, 2 runs (12 to 48 atoms): 17,066 to 22,692 s each on 32 vCPUs (AMD EPYC, Intel Xeon).", "a single point, in VASP, with no result: 5,886 s on 16 vCPUs (Intel Xeon).", "a search of faces in a wider cell on the learned potential PET-MAD, 8 runs (24 to 48 atoms): 749 to 7,399 s each on 16 vCPUs (AMD EPYC, Intel Xeon).", "r²SCAN relaxation of a slab, in VASP, 8 runs (48 atoms): 3,350 to 26,281 s each on 32 vCPUs (AMD EPYC).", "r²SCAN trial of moments, in VASP, 4 runs (48 atoms): 3,044 to 3,596 s each on 32 vCPUs (AMD EPYC, Intel Xeon).", "r²SCAN relaxation of a slab, from a shake, in VASP, 2 runs (48 atoms): 5,458 to 8,767 s each on 32 vCPUs (AMD EPYC).", "r²SCAN single point of a slab, in VASP, 4 runs (48 atoms): 2,227 to 4,879 s each on 32 vCPUs (AMD EPYC).", "a single point, in VASP, with no result as it passed its time limit, 3 runs: 36,004 s each on 32 vCPUs (Intel Xeon).", "PBEsol single point of a slab, in VASP, 2 runs (48 atoms): 1,757 to 8,011 s each on 32 vCPUs (Intel Xeon).", "r²SCAN+rVV10 single point of a slab, in VASP (48 atoms): 4,579 s on 32 vCPUs (AMD EPYC).", "r²SCAN phonons and stiffness of the unstrained crystal, in VASP (32 atoms): 10,158 s on 32 vCPUs (Intel Xeon)."]}